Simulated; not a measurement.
{"formula": "YIrAl4Si2", "space_group": "P4/mmm", "property": "Bader charges", "method": {"name": "r²SCAN, with Bader's analysis of the density", "program": "our DFT code", "known_error": "In our tests on over 100 crystals, our DFT code's and VASP's mean charges of an element differed by 0.01 e in the median, and by about 0.3 e at most, in perchlorates, where our DFT code's match a calculation with all the electrons."}, "notes": ["A Bader charge is not an oxidation state: in a salt it's usually smaller, and in an alloy it also counts how the atoms share the space.", "Our own script averages the atoms' charges, and gives any maximum of the density on a bond between two like atoms of a non-metal or metalloid to those atoms.", "Electrons between the atoms, as in an electride, count as an atom's unless the density has a maximum there.", "The values leave out spin–orbit coupling."], "values": {"mean_charges_e": {"Y": 1.68, "Ir": -5.07, "Al": 1.9, "Si": -2.11}, "mean_basin_volumes_Å3": {"Y": 16.6, "Ir": 40.3, "Al": 7.0, "Si": 28.2}}, "structure": {"cell": {"a": 4.169, "c": 8.133}, "sites": [["Y", "1a", 0, 0, 0], ["Ir", "1b", 0, 0, 0.5], ["Al", "4i", 0, 0.5, 0.3325], ["Si", "2h", 0.5, 0.5, 0.141]], "relaxed_in": "r²SCAN", "starting_structure": "a guess, made by putting other elements into another crystal's structure, and relaxing or resizing it with learned potentials"}, "ground_state": {"method": "r²SCAN", "program": "our DFT code", "energy_above_hull_meV_per_atom": 26, "magnetic_order": "none"}, "run_times": {"this_property": ["Our DFT code, r²SCAN single point with Bader charges (8 atoms, 576 k-points): 22 s on 4 vCPUs (AMD EPYC)."]}}